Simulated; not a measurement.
{"formula": "CaRh2", "space_group": "P6_3/mmc", "property": "orbital make-up of the electronic states", "method": {"name": "r²SCAN, with Löwdin's projections of the states", "program": "our DFT code", "known_error": "In our tests on 61 crystals, our DFT code and VASP agreed within 0.05 eV on a centre and 1 point on a share nine times in ten, but another choice of orbitals often changes a share by 10 to 60% of itself, and typically moves a centre by 0.1 eV, or by 0.3 for an early metal's d and 0.7 for a metal's p."}, "notes": ["Our DFT code projects the states on free atoms' orbitals, made orthogonal by Löwdin's method, and our own script averages over energy, so counts and shares are approximate.", "A shell's centre is the mean energy of the middle 80% of its filled states, over all its element's atoms, and its marks are the means around their 10% and 90% points. Its count includes its share of the bonds, so a formally empty shell has one too.", "Energies are from the Fermi level, and states are counted down to −12 eV. A shell may have gaps between its marks, so its centre is a mean and needn't be a level. Weight in a distant band can pull a mark far out, and the centre too.", "Densities of states are of both spins, and are converged to about 5%, except beside narrow peaks and in dips. Those at the Fermi level are averaged over about 0.1 eV, so beside a steep edge they take in its tail.", "The rest of the states lies in shells that aren't named, such as most elements' outer s, or in no orbital, as between the atoms. Most metals' empty p shells aren't projected on, so their neighbours' counts and shares take in part of that weight.", "The empty d shell of Ca is projected on for the shares, and not for the counts.", "The d shell of Ca is wide enough to take in part of the neighbours' states, so its weight at the Fermi level can be too high."], "structure": {"cell": {"a": 5.286, "c": 8.705}, "sites": [["Ca", "4f", "1/3", "2/3", 0.0682], ["Rh", "2a", 0, 0, 0], ["Rh", "6h", 0.8306, 0.6612, 0.25]], "relaxed_in": "r²SCAN", "starting_structure": "a guess, made by putting other elements into another crystal's structure, and relaxing or resizing it with learned potentials"}, "values": {"filled_shells": {"Rh 4d": {"electrons_per_atom": 8.5, "centre_eV": -2.34, "lower_mark_eV": -4.1, "upper_mark_eV": -0.6}}, "states_at_the_fermi_level_per_eV_per_atom": 0.62, "mean_states_per_eV_per_atom_in_ranges_from_the_fermi_level": {"−1.5 to 0 eV": 1.27, "−0.3 to 0 eV": 0.94, "0 to 0.3 eV": 0.58, "0 to 1.5 eV": 0.57}, "shares_at_the_fermi_level_percent": {"Rh 4d": 82, "Ca 3d": 7, "the rest": 11}, "states_at_the_fermi_level_per_eV_per_atom_of_its_element": {"Ca 3d": 0.13, "Rh 4d": 0.76}}, "ground_state": {"method": "r²SCAN", "program": "our DFT code", "energy_above_hull_meV_per_atom": 0, "magnetic_order": "none"}, "notes_on_the_results": {"notes": ["Within 1.5 eV of the Fermi level the density of states, per eV and atom and averaged over about 0.1 eV, is highest (1.65) at −0.85 eV. Within 1.5 eV of the Fermi level it is lowest (0.39) at +0.95 eV."]}, "run_times": {"this_property": ["Our DFT code, r²SCAN single point with density of states, 2 runs (12 atoms, 256 k-points, 1,568-point k-mesh for the density of states): 23 to 30 s each on 16 vCPUs (Intel Xeon).", "Of these, the runs added for the analysis of the shells (methods run: r²SCAN) used 6.1 vCPU-minutes.", "Of these, the runs added for the analysis of the Fermi level (methods run: r²SCAN) used 8.0 vCPU-minutes.", "A calculation may also rest on runs that weren't added for it."]}}